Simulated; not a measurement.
{"formula": "FrKNaSb", "space_group": "P-3m1", "property": "orbital make-up of the electronic states", "method": {"name": "r²SCAN+rVV10, with Löwdin's projections of the states", "program": "our DFT code", "known_error": "In our tests on 61 crystals, our DFT code and VASP agreed within 0.05 eV on a centre and 1 point on a share nine times in ten, but another choice of orbitals often changes a share by 10 to 60% of itself, and typically moves a centre by 0.1 eV, or by 0.3 for an early metal's d and 0.7 for a metal's p."}, "notes": ["Our DFT code projects the states on free atoms' orbitals, made orthogonal by Löwdin's method, and our own script averages over energy, so counts and shares are approximate.", "A shell's centre is the mean energy of the middle 80% of its filled states, over all its element's atoms, and its marks are the means around their 10% and 90% points. Its count includes its share of the bonds, so a formally empty shell has one too.", "Energies are from the valence-band top, and states are counted down to −17 eV. A shell may have gaps between its marks, so its centre is a mean and needn't be a level. Weight in a distant band can pull a mark far out, and the centre too.", "The shares of the highest filled and the lowest empty state are means over any states that are degenerate with them. Those within 0.3 eV can differ, since a flatter band nearby can outweigh that state.", "These states are calculated without spin–orbit coupling, which would split Sb 5p.", "The remaining notes are on the crystal's structure and ground state.", "Nearly all the compounds of Fr from which the hull is built are copies of like elements' compounds, so a missing competing phase is likelier than usual.", "Without spin–orbit coupling, a narrow gap in r²SCAN+rVV10 of a compound of Sb, Te, Hg or Tl can be too wide as well as too narrow.", "With spin–orbit coupling a gap in r²SCAN+rVV10 is usually too narrow, so it needn't be nearer the real one than the gap without."], "caution": "Some of these results are doubtful; see the notes after them.", "structure": {"cell": {"a": 5.657, "c": 12.15}, "sites": [["Fr", "2d", "1/3", "2/3", 0.0997], ["K", "2d", "1/3", "2/3", 0.4214], ["Na", "2c", 0, 0, 0.2868], ["Sb", "2d", "1/3", "2/3", 0.7216]], "relaxed_in": "r²SCAN+rVV10", "starting_structure": "a guess, made by putting other elements into another crystal's structure, with its cell estimated from like compounds, by learned potentials and a fit to DFT's volumes"}, "values": {"filled_shells": {"K 3p": {"electrons_per_atom": 6.0, "centre_eV": -14.6, "lower_mark_eV": -14.7, "upper_mark_eV": -14.5}, "Sb 5s": {"electrons_per_atom": 1.8, "centre_eV": -7.24, "lower_mark_eV": -8.1, "upper_mark_eV": -7.2}, "Sb 5p": {"electrons_per_atom": 4.7, "centre_eV": -0.44, "lower_mark_eV": -1.1, "upper_mark_eV": -0.1}}, "shares_within_0.3_eV_of_the_valence_band_top_percent": {"Sb 5p": 91, "the rest": 9}, "shares_within_0.3_eV_of_the_conduction_band_bottom_percent": {"Sb 5s": 20, "Sb 5p": 13, "the rest": 67}, "shares_of_the_highest_filled_state_percent": {"Sb 5p": 95, "the rest": 5}, "shares_of_the_lowest_empty_state_percent": {"Sb 5s": 23, "Sb 5p": 1, "the rest": 76}}, "ground_state": {"method": "r²SCAN+rVV10", "program": "our DFT code", "energy_above_hull_meV_per_atom": 10, "magnetic_order": "none"}, "notes_on_the_results": {"notes": ["The highest energy at which K 3p holds most of the states is −14.50 eV, and the next band begins 5.25 eV above that.", "The rest of the states lies in shells that aren't named, such as most elements' outer s, or in no orbital, as between the atoms. At the conduction-band bottom it is so large that the named shells are a poor description. Most metals' empty p shells aren't projected on, so their neighbours' counts and shares take in part of that weight."]}, "run_times": {"this_property": ["Our DFT code, r²SCAN+rVV10 single point with density of states (8 atoms, 108 k-points, 720-point k-mesh for the density of states): 19 s on 16 vCPUs (Intel Xeon)."]}}